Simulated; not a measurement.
{"formula": "La2YSbO7", "space_group": "Imma", "property": "dielectric response", "method": {"name": "r²SCAN perturbation theory, at 0 K", "program": "dft", "known_error": "In our tests against measurements, in r²SCAN, electronic permittivities of main-group and closed-shell compounds were typically 4% too high (65 crystals), and static ones from 20 to 40 were 16% off (20, mostly measured at room temperature)."}, "notes": ["The indices and the reflectance, at normal incidence, hold well below the gap and above the vibrations, and the polarisability is by Clausius and Mossotti's relation. A single permittivity is a mean over directions, and the single index and the reflectance follow from the mean electronic permittivity. The principal indices are listed lowest first, and the birefringence is their spread.", "Tensors have x along a and y in the plane of a and b, and a Born tensor is that of the atom at its site's listed position, with a row for each direction of the field. An element's sites are numbered in the structure's order.", "The listed frequencies are harmonic, at Γ and transverse, with each degenerate set given once. Stability away from Γ wasn't calculated.", "The values leave out spin–orbit coupling.", "The remaining notes are on the crystal's structure and ground state.", "The gap in r²SCAN is typically 20 to 30% too narrow, by our tests."], "values": {"static_permittivity": 20.2, "electronic_permittivity": 4.06, "ionic_permittivity": 16.1, "refractive_index": 2.01, "principal_refractive_indices": [2.003, 2.014, 2.025], "birefringence": 0.021, "reflectance_below_the_gap": 0.113, "electronic_polarisability_Å3_per_formula_unit": 19.4, "static_permittivity_tensor": [[22.8, 0, 0], [0, 18.1, 0], [0, 0, 19.6]], "electronic_permittivity_tensor": [[4.01, 0, 0], [0, 4.1, 0], [0, 0, 4.06]], "born_charges_e": [{"site": "La1", "mean": 4.08, "tensor": [[3.75, 0, 0], [0, 4.6, -0.01], [0, 0.05, 3.88]]}, {"site": "La2", "mean": 4.12, "tensor": [[4.24, 0, 0.38], [0, 3.85, 0], [0.36, 0, 4.28]]}, {"site": "Y", "mean": 3.91, "tensor": [[3.58, 0, -0.29], [0, 4.07, 0], [-0.57, 0, 4.08]]}, {"site": "Sb", "mean": 4.87, "tensor": [[4.99, 0, 0], [0, 4.94, -0.71], [0, -0.25, 4.69]]}, {"site": "O1", "mean": -2.79, "tensor": [[-2.99, 0, 0], [0, -2.59, 0], [0, 0, -2.78]]}, {"site": "O2", "mean": -2.25, "tensor": [[-1.62, 0, 0], [0, -3.18, 0], [0, 0, -1.94]]}, {"site": "O3", "mean": -2.65, "tensor": [[-2.73, 0, 0], [0, -2.58, 0], [0, 0, -2.65]]}, {"site": "O4", "mean": -2.32, "tensor": [[-2.31, -0.04, -0.42], [-0.07, -2.28, -0.12], [-0.42, -0.14, -2.39]]}], "infrared_active_frequencies_cm-1": [32, 83, 84, 94, 98, 115, 127, 139, 142, 155, 155, 164, 172, 212, 217, 244, 252, 268, 268, 281, 290, 300, 304, 319, 340, 347, 366, 386, 388, 426, 450, 578, 583, 604, 677], "permittivity_that_each_adds": [0.07, 0.03, 1.66, 0.65, 0.75, 0.34, 1.66, 0.61, 0.56, 0.07, 0.49, 0.67, 0.23, 0.76, 0.83, 0.01, 0.03, 0.0, 0.57, 0.56, 1.28, 0.04, 1.06, 0.12, 0.82, 1.25, 0.01, 0.11, 0.24, 0.03, 0.13, 0.22, 0.08, 0.14, 0.03], "other_optical_frequencies_cm-1": [63, 99, 143, 176, 182, 193, 207, 252, 289, 303, 338, 344, 345, 354, 366, 384, 392, 476, 477, 483, 509, 532, 541, 555, 630, 658, 702, 739], "highest_polar_longitudinal_frequency_cm-1": 700}, "structure": {"cell": {"a": 7.644, "b": 7.741, "c": 10.881}, "sites": [["La", "4a", 0, 0, 0], ["La", "4c", 0.25, 0.25, 0.25], ["Y", "4d", 0.25, 0.25, 0.75], ["Sb", "4b", 0, 0, 0.5], ["O", "4e", 0, 0.25, 0.1296], ["O", "4e", 0, 0.25, 0.4436], ["O", "4e", 0, 0.25, 0.857], ["O", "16j", 0.1899, 0.0252, 0.6231]], "relaxed_in": "r²SCAN", "starting_structure": "a guess, made by putting other elements into another crystal's structure, and relaxing or resizing it with learned potentials"}, "ground_state": {"method": "r²SCAN", "program": "dft", "energy_above_hull_meV_per_atom": 0, "magnetic_order": "none"}, "notes_on_the_results": {"notes": ["Of the 16.1 that the ions add to the mean permittivity, 1.66 comes from the vibration at 127 cm⁻¹ (kinetic energy 61% La, 20% Y and 17% O) and 1.66 from that at 84 cm⁻¹ (44% La, 33% Y and 14% O). The polar vibrations' mean frequency, weighted by what each adds and taken over inverse squares, is 148 cm⁻¹. That leaves out those under 84 cm⁻¹, which together add only 0.10.", "The lowest optical vibration's kinetic energy is 97% La, and the highest one's 100% O.", "The structure's symmetry forbids piezoelectricity."]}, "run_times": {"this_property": ["r²SCAN DFPT Γ-point phonons, permittivity and Born charges with their ground state (22 atoms, 3×3×3 k-mesh, further k-points of its own for the field's response): 54 s on 16 vCPUs (AMD EPYC)."]}}